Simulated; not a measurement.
{"series": "Adsorption of Si(OEt)4 on hydroxylated (0001) faces of semiconductors", "what_changes": "the compound", "about": "These values are gathered from the members' own records, and the series may have further members that aren't given here. A pair of members is compared in the methods that have both. The methods disagree on it if two put it in opposite orders, each by more than any stated margin, and it's otherwise too close to tell if one is within that margin. Signs are counted likewise. A percentage is null where the mean size is within the margin. Agreement between methods doesn't show that they're right.", "quantities": [{"quantity": "adsorption energy, in eV", "methods_and_checks": ["Plane-wave PAW DFT, with one adsorbate in a periodic slab's cell. A learned potential proposed the poses, r²SCAN+rVV10 relaxed the best, and the other functionals took its lowest structure, which they relaxed again on metals and left as it was elsewhere, so another form may be lower in them. Each value is for the lowest structure found in which the adsorbate stays whole, counted from the clean slab and the free adsorbate, and is negative for binding. A member that reacted in every start, or in effect in its lowest structure, is missing. Reactions weren't searched for and no barrier was calculated, so a member with no remark on a lower product may be only metastable too. Members can also differ in their cell, as each one's coverage shows, and unlike surfaces in their slab's thickness and in how fully they're ended."], "members": [{"member": "4H-SiC(0001), with one OH on each top Si atom", "note": "0.6 per nm²; hydrogen-bonded; its class is unchecked against measurements", "r²SCAN+rVV10": -0.93, "rev-vdW-DF2": -0.79, "RPBE-D3": -0.79, "HSE06-D3": -0.88, "ωB97M-V": -1.0}, {"member": "GaN(0001), with OH on three in four of the top Ga atoms and H₂O on the rest", "note": "1.0 per nm²; hydrogen-bonded; counted from a metastable form of the clean slab; its class is unchecked against measurements", "r²SCAN+rVV10": -1.08, "rev-vdW-DF2": -0.89, "RPBE-D3": -0.9, "HSE06-D3": -1.03, "ωB97M-V": -1.09}, {"member": "hydroxylated wurtzite ZnO(0001), with 5.6 bridging OH per nm²", "note": "0.9 per nm²; Si bonded to the surface's O at 1.64 Å, hydrogen-bonded, with 4 Zn–O and 1 O–H bonds of the slab opened; its class is unchecked against measurements", "r²SCAN+rVV10": -2.2, "rev-vdW-DF2": -1.73, "RPBE-D3": -2.02, "HSE06-D3": -2.19, "ωB97M-V": -2.13}], "agreement": {"margin": 0.05, "all methods": {"on_each_member's_sign": {"agree": 3, "disagree": 0}, "on_each_pair's_order": {"agree": 3, "disagree": 0}}, "rev-vdW-DF2 against r²SCAN+rVV10": {"on_each_member's_sign": {"agree": 3, "disagree": 0}, "on_each_pair's_order": {"agree": 3, "disagree": 0}, "mean_difference": 0.267, "mean_absolute_difference_as_percent_of_the_mean_size": 19.0, "mean_absolute_difference_in_changes_between_members_as_percent_of_their_mean_size": 26.0}, "RPBE-D3 against r²SCAN+rVV10": {"on_each_member's_sign": {"agree": 3, "disagree": 0}, "on_each_pair's_order": {"agree": 3, "disagree": 0}, "mean_difference": 0.167, "mean_absolute_difference_as_percent_of_the_mean_size": 11.9, "mean_absolute_difference_in_changes_between_members_as_percent_of_their_mean_size": 3.1}, "HSE06-D3 against r²SCAN+rVV10": {"on_each_member's_sign": {"agree": 3, "disagree": 0}, "on_each_pair's_order": {"agree": 3, "disagree": 0}, "mean_difference": 0.0367, "mean_absolute_difference_as_percent_of_the_mean_size": 2.6, "mean_absolute_difference_in_changes_between_members_as_percent_of_their_mean_size": 3.1}, "ωB97M-V against r²SCAN+rVV10": {"on_each_member's_sign": {"agree": 3, "disagree": 0}, "on_each_pair's_order": {"agree": 3, "disagree": 0}, "mean_difference": -0.00333, "mean_absolute_difference_as_percent_of_the_mean_size": 3.6, "mean_absolute_difference_in_changes_between_members_as_percent_of_their_mean_size": 11.0}}}]}